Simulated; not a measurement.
{"subject": "Diffusion of P in place of Si, with one Si vacancy, along the (011) twin boundary of TiSi2 (C54)", "series": ["Vacancies, alone or with a guest, diffusing along the (011) twin boundary of TiSi2 (C54), in which the moving element changes", "Diffusion of P in place of Si, with one Si vacancy, along grain boundaries of TiSi2 (C54), in which the boundary changes"], "method": "Plane-wave PAW r²SCAN, at a cutoff of 360 eV, with no spin–orbit coupling, zero-point energy, tunnelling or entropy. The periodic cell has 192 sites and one defect, 11.2 Å from its images. Its size is fixed, as are the atoms at its second boundary, 12.0 Å away. The perfect crystal's cell has 96 sites, and meshes that are about as dense. A learned potential proposed the defect's forms and the hops between them, some of several atoms at once, within about 4.5 Å of the boundary. An optimiser of ours then relaxed on r²SCAN's forces the forms that might be lowest, and the forms and saddles of the lowest routes, aiming at 0.03 eV/Å, on 4 k-points and with a Gaussian smearing of 0.25 eV. Those runs had no spin. It passed by those of the host's hops that the potential, corrected by the case's DFT results, put about 0.3 eV or more under their route's top. Hops in which atoms pass from site to site in a ring round the cell, or that take an antisite about half its width from the rest of the defect, were left out. Each relaxed hop was traced from end to end, in steps that move no atom by more than about 1 Å, so a short one may have no points but its ends and its top. No frequencies were calculated. Each energy is a single point on 22 k-points, with a search for lower electronic states, extrapolated from a smearing of 0.15 eV. There the program solves a few k-points and interpolates to the rest, and the search's trials take a coarser mesh. The other methods are such single points on r²SCAN's deciding structures, on 22 k-points, scaled to their own volume of TiSi2: PBEsol (330 eV, lengths × 0.996) and RPBE (330 eV, lengths × 1.0114). Lengths, charges and moments are r²SCAN's. A route is a chain of hops that carries P on without end, at least partly along the named direction, and its migration barrier is its highest point over that defect's lowest form. A guest and its vacancy or extra atom travel together, within about half the cell's width, so routes on which they part are left out. Of the host's atoms only Si was sent from site to site, so forms and routes with antisites weren't sought, though any that turned up count. They could raise or lower the barrier. Each migration barrier counts from the lowest state in its own cell, so where the boundary binds the mover it can have a higher one than the crystal and still carry more.", "known_errors": "In random cases without a gap, a second search, twice as hard and on another potential, changed the easiest direction's value by 0.03 eV on average (2% of the mean value), and by over 0.1 eV in 4 of 32, and the other direction's by 0.02 eV on average (1% of the mean value), and by over 0.1 eV in 3 of 32. In tests, mostly of metals' grain boundaries, a new search in a cell of about twice the area changed the easiest direction's value by 0.15 eV on average (8% of the mean value), and by over 0.1 eV in 7 of 12, and the other direction's by 0.13 eV on average (6% of the mean value), and by over 0.1 eV in 3 of 11. One ordered boundary or interface at 0 K isn't a real one, which is more disordered and has many routes. ", "lab_check": "Too few measurements could be compared to pass or fail our migration barriers in conducting compounds. The mean error of r²SCAN was 1.56 eV for 3 loosely measured activation energies of guests in films of TiN (205% of their size, with all of ours too high). Such measurements disagree widely, and a film may have open gaps between its grains.", "clean_boundary": {"method": "r²SCAN", "crystal": "C54", "disorientation_deg": 88.03, "energy_J_m2": 0.273, "excess_volume_A": 0.12, "work_of_separation_J_m2": 3.71, "roomiest_hole_radius_A": 2.19, "roomiest_hole_radius_in_the_bulk_A": 1.74, "repeat_in_coincidence_cells": 1, "found_by": "A search of 1,394 trials on interatomic potentials, ranked by the learned PET-MAD, varied the grains' slide, the boundary's number of atoms and its repeat, at the crystal's composition. r²SCAN relaxed the lowest candidates, and this is the lowest of those that ended soundly, or the simplest that ties with it."}, "in_the_perfect_crystal": [{"defect": "P in place of Si, with one Si vacancy", "searched": {"PET-MAD": {"starts": 48, "forms": 21, "paths": 62}, "r²SCAN": {"forms": 9, "paths": 7}}, "forms": [{"form": "A", "P": {"neighbours_A": {"Si": [2.48, 2.64, 2.84, 2.87], "Ti": [2.49, 2.51, 2.61, 2.71, 2.77]}, "next_atom_beyond_those_A": 3.18, "Voronoi_volume_A3": 15.2, "from_the_nearest_Si_site_A": 0.06, "Bader_charge_e": -1.21}, "emptiest_Si_site_before_it_was_emptied": {"neighbours_A": {"Si": [2.52, 2.52, 2.67, 2.79, 2.79, 3.19, 3.19, 3.19, 3.19], "Ti": [2.55, 2.55, 2.74, 2.74, 2.78]}, "next_atom_beyond_those_A": 4.18, "Voronoi_volume_A3": 13.9}, "nearest_atom_to_that_site_now_A": 2.48, "P_to_that_A": 2.54, "over_the_lowest_form_eV": {"r²SCAN": 0.0}}, {"form": "B", "P": {"neighbours_A": {"Si": [2.47, 2.6, 2.73, 2.92], "Ti": [2.48, 2.51, 2.65, 2.7, 2.79]}, "next_atom_beyond_those_A": 3.16, "Voronoi_volume_A3": 14.8, "from_the_nearest_Si_site_A": 0.11, "Bader_charge_e": -1.23}, "emptiest_Si_site_before_it_was_emptied": {"neighbours_A": {"Si": [2.52, 2.52, 2.67, 2.79, 2.79, 3.19, 3.19, 3.19, 3.19], "Ti": [2.55, 2.55, 2.74, 2.74, 2.78]}, "next_atom_beyond_those_A": 4.18, "Voronoi_volume_A3": 13.9}, "nearest_atom_to_that_site_now_A": 2.52, "P_to_that_A": 2.69, "over_the_lowest_form_eV": {"r²SCAN": 0.01}}, {"form": "C", "P": {"neighbours_A": {"Si": [2.29, 2.29], "Ti": [2.48, 2.48, 2.54, 2.82, 2.84]}, "next_atom_beyond_those_A": 3.6, "Voronoi_volume_A3": 16.4, "from_the_nearest_Si_site_A": 1.47, "Bader_charge_e": -1.69}, "emptiest_Si_site_before_it_was_emptied": {"neighbours_A": {"Si": [2.52, 2.52, 2.67, 2.79, 2.79, 3.19, 3.19, 3.19, 3.19], "Ti": [2.55, 2.55, 2.74, 2.74, 2.78]}, "next_atom_beyond_those_A": 4.18, "Voronoi_volume_A3": 13.9}, "nearest_atom_to_that_site_now_A": 1.5, "P_to_that_A": 1.5, "over_the_lowest_form_eV": {"r²SCAN": 0.2}}, {"form": "D", "P": {"neighbours_A": {"Ti": [2.5, 2.5, 2.67, 2.67, 2.74], "Si": [2.53, 2.54, 2.64, 2.89, 2.89, 3.19, 3.2, 3.25, 3.25]}, "next_atom_beyond_those_A": 4.13, "Voronoi_volume_A3": 13.8, "from_the_nearest_Si_site_A": 0.06, "Bader_charge_e": -1.18}, "emptiest_Si_site_before_it_was_emptied": {"neighbours_A": {"Si": [2.52, 2.52, 2.67, 2.79, 2.79, 3.19, 3.19, 3.19, 3.19], "Ti": [2.55, 2.55, 2.74, 2.74, 2.78]}, "next_atom_beyond_those_A": 4.18, "Voronoi_volume_A3": 13.9}, "nearest_atom_to_that_site_now_A": 2.52, "P_to_that_A": 5.61, "over_the_lowest_form_eV": {"r²SCAN": 0.26}}, {"form": "E", "P": {"neighbours_A": {"Ti": [2.49, 2.5, 2.67, 2.7, 2.75], "Si": [2.53, 2.55, 2.66, 2.88, 2.93]}, "next_atom_beyond_those_A": 3.21, "Voronoi_volume_A3": 13.9, "from_the_nearest_Si_site_A": 0.03, "Bader_charge_e": -1.17}, "emptiest_Si_site_before_it_was_emptied": {"neighbours_A": {"Si": [2.52, 2.52, 2.67, 2.79, 2.79, 3.19, 3.19, 3.19, 3.19], "Ti": [2.55, 2.55, 2.74, 2.74, 2.78]}, "next_atom_beyond_those_A": 4.18, "Voronoi_volume_A3": 13.9}, "nearest_atom_to_that_site_now_A": 2.5, "P_to_that_A": 4.78, "over_the_lowest_form_eV": {"r²SCAN": 0.26}}], "main_hops": [{"hop": 1, "between_forms": ["B", "C"], "atoms_that_move_A": [["P", 1.37]], "P_at_the_top": {"neighbours_A": {"Si": [2.31, 2.56], "Ti": [2.47, 2.49, 2.54, 2.55]}, "next_atom_beyond_those_A": 3.2, "Voronoi_volume_A3": 16.1, "Bader_charge_e": -1.35}, "top_over_its_two_ends_eV": {"r²SCAN": [0.32, 0.13]}, "top_over_the_lowest_form_eV": {"r²SCAN": 0.33}}, {"hop": 2, "between_forms": ["E", "D"], "atoms_that_move_A": [["Si", 2.61]], "Si_at_the_top": {"neighbours_A": {"Si": [2.3, 2.42], "Ti": [2.51, 2.52, 2.57, 2.71]}, "next_atom_beyond_those_A": 3.19, "Voronoi_volume_A3": 16.7, "Bader_charge_e": -0.74}, "top_over_its_two_ends_eV": {"r²SCAN": [0.35, 0.36]}, "top_over_the_lowest_form_eV": {"r²SCAN": 0.61}}], "lowest_route_in_any_direction": {"hops_in_a_repeat": 12, "repeat_A": 4.78, "highest_hop": 2, "migration_barrier_eV": {"r²SCAN": 0.61, "PBEsol": 0.67, "RPBE": 0.6}}}], "at_the_boundary": [{"defect": "P in place of Si, with one Si vacancy", "searched": {"PET-MAD": {"starts": 102, "forms": 88, "paths": 289}, "r²SCAN": {"forms": 29, "paths": 26, "further_tops_looked_at": 14}}, "forms": [{"form": "A", "P": {"height_A": 1.0, "neighbours_A": {"Si": [2.45, 2.82, 2.84], "Ti": [2.49, 2.5, 2.68, 2.73, 2.75]}, "next_atom_beyond_those_A": 3.19, "Voronoi_volume_A3": 17.0, "from_the_nearest_Si_site_A": 0.17, "Bader_charge_e": -1.21}, "emptiest_Si_site_before_it_was_emptied": {"height_A": 1.15, "neighbours_A": {"Si": [2.31, 2.47, 2.7, 2.71], "Ti": [2.48, 2.59, 2.66, 2.79, 2.84]}, "next_atom_beyond_those_A": 3.07, "Voronoi_volume_A3": 14.1}, "nearest_atom_to_that_site_now_A": 2.15, "P_to_that_A": 2.15, "over_the_lowest_form_eV": {"r²SCAN": 0.0}}, {"form": "B", "P": {"height_A": 1.88, "neighbours_A": {"Si": [2.4, 2.75, 2.84, 2.88], "Ti": [2.5, 2.51, 2.66, 2.67, 2.86]}, "next_atom_beyond_those_A": 3.27, "Voronoi_volume_A3": 15.6, "from_the_nearest_Si_site_A": 0.19, "Bader_charge_e": -1.28}, "emptiest_Si_site_before_it_was_emptied": {"height_A": 1.15, "neighbours_A": {"Si": [2.31, 2.47, 2.7, 2.71], "Ti": [2.48, 2.59, 2.66, 2.79, 2.84]}, "next_atom_beyond_those_A": 3.07, "Voronoi_volume_A3": 14.1}, "nearest_atom_to_that_site_now_A": 2.19, "P_to_that_A": 2.55, "over_the_lowest_form_eV": {"r²SCAN": 0.08}}, {"form": "C", "P": {"height_A": 2.05, "neighbours_A": {"Ti": [2.51, 2.54, 2.63, 2.74, 2.75], "Si": [2.53, 2.66, 2.75, 2.79, 3.2, 3.22, 3.23]}, "next_atom_beyond_those_A": 3.85, "Voronoi_volume_A3": 15.5, "from_the_nearest_Si_site_A": 0.06, "Bader_charge_e": -1.19}, "emptiest_Si_site_before_it_was_emptied": {"height_A": 1.15, "neighbours_A": {"Si": [2.31, 2.47, 2.7, 2.71], "Ti": [2.48, 2.59, 2.66, 2.79, 2.84]}, "next_atom_beyond_those_A": 3.07, "Voronoi_volume_A3": 14.1}, "nearest_atom_to_that_site_now_A": 2.19, "P_to_that_A": 2.48, "over_the_lowest_form_eV": {"r²SCAN": 0.13}}, {"form": "D", "P": {"height_A": 1.95, "neighbours_A": {"Si": [2.49, 2.56, 2.79, 2.87], "Ti": [2.5, 2.57, 2.67, 2.68, 2.82]}, "next_atom_beyond_those_A": 3.19, "Voronoi_volume_A3": 15.2, "from_the_nearest_Si_site_A": 0.1, "Bader_charge_e": -1.23}, "emptiest_Si_site_before_it_was_emptied": {"height_A": 1.15, "neighbours_A": {"Si": [2.31, 2.47, 2.7, 2.71], "Ti": [2.48, 2.59, 2.66, 2.79, 2.84]}, "next_atom_beyond_those_A": 3.07, "Voronoi_volume_A3": 14.1}, "nearest_atom_to_that_site_now_A": 2.19, "P_to_that_A": 2.61, "over_the_lowest_form_eV": {"r²SCAN": 0.14}}, {"form": "E", "P": {"height_A": 1.97, "neighbours_A": {"Si": [2.46, 2.65, 2.74, 2.8, 2.81], "Ti": [2.5, 2.53, 2.71, 2.71, 2.73]}, "next_atom_beyond_those_A": 3.22, "Voronoi_volume_A3": 14.2, "from_the_nearest_Si_site_A": 0.05, "Bader_charge_e": -1.2}, "emptiest_Si_site_before_it_was_emptied": {"height_A": 1.15, "neighbours_A": {"Si": [2.31, 2.47, 2.7, 2.71], "Ti": [2.48, 2.59, 2.66, 2.79, 2.84]}, "next_atom_beyond_those_A": 3.07, "Voronoi_volume_A3": 14.1}, "nearest_atom_to_that_site_now_A": 2.19, "P_to_that_A": 5.43, "over_the_lowest_form_eV": {"r²SCAN": 0.39}}, {"form": "F", "P": {"height_A": 1.07, "neighbours_A": {"Si": [2.23, 2.7, 2.88], "Ti": [2.48, 2.55, 2.67, 2.69, 2.79]}, "next_atom_beyond_those_A": 3.12, "Voronoi_volume_A3": 16.1, "from_the_nearest_Si_site_A": 0.13, "Bader_charge_e": -1.46}, "emptiest_Si_site_before_it_was_emptied": {"height_A": 1.99, "neighbours_A": {"Si": [2.47, 2.57, 2.7, 2.71, 2.72, 3.2, 3.2, 3.25], "Ti": [2.57, 2.58, 2.75, 2.76, 2.77]}, "next_atom_beyond_those_A": 3.91, "Voronoi_volume_A3": 14.1}, "nearest_atom_to_that_site_now_A": 2.42, "P_to_that_A": 2.42, "over_the_lowest_form_eV": {"r²SCAN": 0.4}}, {"form": "G", "P": {"height_A": 1.07, "neighbours_A": {"Si": [2.25, 2.48, 2.81, 2.85], "Ti": [2.46, 2.55, 2.67, 2.72, 2.76]}, "next_atom_beyond_those_A": 3.15, "Voronoi_volume_A3": 14.2, "from_the_nearest_Si_site_A": 0.09, "Bader_charge_e": -1.46}, "emptiest_Si_site_before_it_was_emptied": {"height_A": 1.15, "neighbours_A": {"Si": [2.31, 2.47, 2.7, 2.71], "Ti": [2.48, 2.59, 2.66, 2.79, 2.84]}, "next_atom_beyond_those_A": 3.07, "Voronoi_volume_A3": 14.1}, "nearest_atom_to_that_site_now_A": 2.17, "P_to_that_A": 5.28, "over_the_lowest_form_eV": {"r²SCAN": 0.42}}, {"form": "H", "P": {"height_A": 1.12, "neighbours_A": {"Si": [2.29, 2.41, 2.93], "Ti": [2.51, 2.52, 2.63, 2.67, 2.88]}, "next_atom_beyond_those_A": 3.06, "Voronoi_volume_A3": 15.3, "from_the_nearest_Si_site_A": 0.17, "Bader_charge_e": -1.5}, "emptiest_Si_site_before_it_was_emptied": {"height_A": 1.99, "neighbours_A": {"Si": [2.47, 2.57, 2.7, 2.71, 2.72, 3.2, 3.2, 3.25], "Ti": [2.57, 2.58, 2.75, 2.76, 2.77]}, "next_atom_beyond_those_A": 3.91, "Voronoi_volume_A3": 14.1}, "nearest_atom_to_that_site_now_A": 2.4, "P_to_that_A": 2.57, "over_the_lowest_form_eV": {"r²SCAN": 0.48}}, {"form": "I", "P": {"height_A": 1.96, "neighbours_A": {"Si": [2.45, 2.67, 2.76, 2.8, 2.92], "Ti": [2.5, 2.52, 2.69, 2.7, 2.74]}, "next_atom_beyond_those_A": 3.23, "Voronoi_volume_A3": 14.4, "from_the_nearest_Si_site_A": 0.06, "Bader_charge_e": -1.21}, "emptiest_Si_site_before_it_was_emptied": {"height_A": 1.99, "neighbours_A": {"Si": [2.47, 2.57, 2.7, 2.71, 2.72, 3.2, 3.2, 3.25], "Ti": [2.57, 2.58, 2.75, 2.76, 2.77]}, "next_atom_beyond_those_A": 3.91, "Voronoi_volume_A3": 14.1}, "nearest_atom_to_that_site_now_A": 2.41, "P_to_that_A": 4.75, "over_the_lowest_form_eV": {"r²SCAN": 0.66}}, {"form": "J", "P": {"height_A": 1.08, "neighbours_A": {"Si": [2.25, 2.47, 2.8, 2.82], "Ti": [2.46, 2.54, 2.67, 2.71, 2.74]}, "next_atom_beyond_those_A": 3.14, "Voronoi_volume_A3": 14.1, "from_the_nearest_Si_site_A": 0.08, "Bader_charge_e": -1.46}, "emptiest_Si_site_before_it_was_emptied": {"height_A": 1.99, "neighbours_A": {"Si": [2.47, 2.57, 2.7, 2.71, 2.72, 3.2, 3.2, 3.25], "Ti": [2.57, 2.58, 2.75, 2.76, 2.77]}, "next_atom_beyond_those_A": 3.91, "Voronoi_volume_A3": 14.1}, "nearest_atom_to_that_site_now_A": 2.44, "P_to_that_A": 4.03, "over_the_lowest_form_eV": {"r²SCAN": 0.73}}], "main_hops": [{"hop": 1, "between_forms": ["H", "D"], "atoms_that_move_A": [["P", 2.48]], "P_at_the_top": {"height_A": 1.56, "neighbours_A": {"Si": [2.29, 2.55, 2.71], "Ti": [2.48, 2.51, 2.55, 2.6]}, "next_atom_beyond_those_A": 3.25, "Voronoi_volume_A3": 16.0, "Bader_charge_e": -1.36}, "top_over_its_two_ends_eV": {"r²SCAN": [0.32, 0.66]}, "top_over_the_lowest_form_eV": {"r²SCAN": 0.8}}, {"hop": 2, "between_forms": ["one that isn't listed", "one that isn't listed"], "atoms_that_move_A": [["Si", 2.44]], "Si_at_the_top": {"height_A": 1.66, "neighbours_A": {"Si": [2.31, 2.44, 2.81], "Ti": [2.49, 2.55, 2.57, 2.74]}, "next_atom_beyond_those_A": 3.18, "Voronoi_volume_A3": 16.3, "Bader_charge_e": -0.7}, "top_over_the_lowest_form_eV": {"r²SCAN": 0.98}}, {"hop": 3, "between_forms": ["G", "J"], "atoms_that_move_A": [["Si", 2.44]], "Si_at_the_top": {"height_A": 1.66, "neighbours_A": {"Si": [2.3, 2.43, 2.84], "Ti": [2.5, 2.54, 2.58, 2.75]}, "next_atom_beyond_those_A": 3.16, "Voronoi_volume_A3": 16.4, "Bader_charge_e": -0.71}, "top_over_its_two_ends_eV": {"r²SCAN": [0.57, 0.26]}, "top_over_the_lowest_form_eV": {"r²SCAN": 0.99}}, {"hop": 4, "between_forms": ["F", "C"], "atoms_that_move_A": [["P", 2.44]], "P_at_the_top": {"height_A": 1.07, "neighbours_A": {"Si": [2.41, 2.42], "Ti": [2.42, 2.47]}, "next_atom_beyond_those_A": 2.74, "Voronoi_volume_A3": 17.2, "Bader_charge_e": -1.08}, "top_over_its_two_ends_eV": {"r²SCAN": [0.6, 0.87]}, "top_over_the_lowest_form_eV": {"r²SCAN": 1.0}}, {"hop": 5, "between_forms": ["I", "E"], "atoms_that_move_A": [["Si", 2.43]], "Si_at_the_top": {"height_A": 1.32, "neighbours_A": {"Si": [2.45, 2.66, 2.82, 2.9], "Ti": [2.47, 2.48, 3.01]}, "next_atom_beyond_those_A": 3.12, "Voronoi_volume_A3": 17.4, "Bader_charge_e": -0.46}, "top_over_its_two_ends_eV": {"r²SCAN": [0.43, 0.7]}, "top_over_the_lowest_form_eV": {"r²SCAN": 1.09}}], "lowest_route_along_[100]": {"hops_in_a_repeat": 18, "repeat_A": {"[100]": 4.78, "[01-1]": 0.0}, "highest_hop": 3, "migration_barrier_eV": {"r²SCAN": 0.99, "PBEsol": 0.97, "RPBE": 0.95}}, "lowest_route_along_[01-1]": {"hops_in_a_repeat": 34, "repeat_A": {"[100]": 0.0, "[01-1]": 5.92}, "highest_hop": 5, "migration_barrier_eV": {"r²SCAN": 1.09, "PBEsol": 0.97, "RPBE": 0.95}}}], "result": {"in the perfect crystal": {"migration_barrier_eV": {"r²SCAN": 0.61, "PBEsol": 0.67, "RPBE": 0.6}}, "along [100]": {"migration_barrier_eV": {"r²SCAN": 0.99, "PBEsol": 0.97, "RPBE": 0.95}}, "along [01-1]": {"migration_barrier_eV": {"r²SCAN": 1.09, "PBEsol": 0.97, "RPBE": 0.95}}, "segregation_energy_eV_negative_if_bound": {"r²SCAN": -0.44, "PBEsol": -0.44, "RPBE": -0.42}, "easiest_top_over_the_lowest_state_in_the_perfect_crystal_eV": {"r²SCAN": 0.56, "PBEsol": 0.53, "RPBE": 0.52}, "easiest_direction_less_the_perfect_crystal_eV": {"r²SCAN": 0.38, "PBEsol": 0.3, "RPBE": 0.34}, "agreement": "The methods agree on the sign. In r²SCAN, PBEsol and RPBE the migration barrier is higher along the boundary. They span 0.08 eV, or 21% of the largest.", "with_the_segregation_energy_counted": {"about": "That difference plus the segregation energy is the change in the activation energy of the flux that this defect carries, while it's dilute and in equilibrium with the perfect crystal. A strongly bound one soon fills its sites, and then gains less. Another defect may carry more.", "easiest_direction_less_the_perfect_crystal_eV": {"r²SCAN": -0.06, "PBEsol": -0.14, "RPBE": -0.08}, "agreement": "The methods agree on the sign. In r²SCAN, PBEsol and RPBE that flux has a lower activation energy along the boundary. They span 0.08 eV, or 57% of the largest."}, "log10_rates": {"about": "The common logarithm of (kT/h) exp(−E/kT), per second, with that migration barrier as E. The prefactor is assumed, and entropies and correlation are left out, so it may be off by a few powers of ten. It's for a defect that is already there.", "at_100_C": {"easiest direction": {"r²SCAN": -0.5, "PBEsol": -0.2, "RPBE": 0.1, "spread": 0.6}, "perfect crystal": {"r²SCAN": 4.7, "PBEsol": 3.8, "RPBE": 4.8, "spread": 1.0}}, "at_400_C": {"easiest direction": {"r²SCAN": 5.7, "PBEsol": 5.9, "RPBE": 6.0, "spread": 0.3}, "perfect crystal": {"r²SCAN": 8.6, "PBEsol": 8.1, "RPBE": 8.7, "spread": 0.6}}}}, "structures": {"of": "P in place of Si, with one Si vacancy, at the boundary, relaxed in r²SCAN", "cell_A": [[9.5577, 5.9227, 0.0], [-9.5577, 5.9227, 0.0], [0.0, 0.0, 23.9105]], "boundary_at_z_A": 11.96, "symbols": "Ti Ti Ti Ti Ti Ti Ti Ti Si Si Si Si Si Si Si Si Si Si Si Si Si Si Si Si Si Si Si Si Si Si Si Si Si Si Si Si Si Si Si Si Ti Ti Ti Ti Ti Ti Ti Ti Ti Ti Ti Ti Ti Ti Ti Ti Ti Ti Ti Ti Ti Ti Ti Ti Ti Ti Ti Ti Ti Ti Ti Ti Ti Ti Ti Ti Ti Ti Ti Ti Ti Ti Ti Ti Ti Ti Ti Ti Ti Ti Ti Ti Ti Ti Ti Ti Si Si Si Si Si Si Si Si Si Si Si Si Si Si Si Si Si Si Si Si Si Si Si Si Si Si Si Si Si Si Si Si Si Si Si Si Si Si Si Si Si Si Si Si Si Si Si Si Si Si Si Si Si Si Si Si Si Si Si Si Si Si Si Si Si Si Si Si Si Si Si Si Si Si Si Si Si Si Si Si Si Si Si Si Si Si Si Si Si Si Si Si Si Si P", "lowest_form_A": [[-4.14, 10.6, 0.0], [-0.64, 7.63, 0.0], [0.64, 4.67, 0.0], [4.14, 1.71, 0.0], [0.64, 10.6, 0.0], [4.14, 7.63, 0.0], [5.42, 10.6, 0.0], [8.92, 7.63, 0.0], [-1.78, 11.53, 1.15], [-3.0, 8.57, 1.15], [-0.6, 9.53, 1.99], [-4.18, 6.57, 1.99], [-0.6, 9.53, 21.92], [-4.18, 6.57, 21.92], [-3.0, 8.57, 22.76], [-1.78, 11.53, 22.76], [3.0, 5.61, 1.15], [1.78, 2.65, 1.15], [4.18, 3.61, 1.99], [0.6, 0.65, 1.99], [4.18, 3.61, 21.92], [0.6, 0.65, 21.92], [1.78, 2.65, 22.76], [3.0, 5.61, 22.76], [3.0, 11.53, 1.15], [1.78, 8.57, 1.15], [4.18, 9.53, 1.99], [0.6, 6.57, 1.99], [4.18, 9.53, 21.92], [0.6, 6.57, 21.92], [1.78, 8.57, 22.76], [3.0, 11.53, 22.76], [7.78, 11.53, 1.15], [6.56, 8.57, 1.15], [8.95, 9.53, 1.99], [5.38, 6.57, 1.99], [8.95, 9.53, 21.92], [5.38, 6.57, 21.92], [6.56, 8.57, 22.76], [7.78, 11.53, 22.76], [-1.78, 7.5, 3.03], [-3.0, 10.46, 3.03], [-0.59, 7.4, 5.98], [-4.18, 10.36, 5.98], [-2.97, 10.23, 8.99], [-1.78, 7.36, 8.97], [-0.69, 7.23, 11.9], [-4.12, 10.12, 11.94], [-2.98, 10.26, 14.96], [-1.79, 7.28, 15.01], [-4.18, 10.36, 17.93], [-0.6, 7.4, 17.92], [-1.78, 7.5, 20.88], [-3.0, 10.46, 20.88], [3.0, 1.57, 3.03], [1.78, 4.54, 3.03], [4.18, 1.48, 5.98], [0.6, 4.44, 5.98], [1.78, 4.34, 8.93], [2.99, 1.38, 8.93], [4.13, 1.23, 11.97], [0.63, 4.22, 11.95], [1.78, 4.35, 14.98], [3.02, 1.4, 14.97], [0.6, 4.44, 17.93], [4.18, 1.48, 17.93], [3.0, 1.58, 20.88], [1.78, 4.54, 20.88], [3.0, 7.5, 3.03], [1.78, 10.46, 3.03], [4.19, 7.4, 5.98], [0.6, 10.36, 5.97], [1.78, 10.27, 8.94], [3.0, 7.3, 8.93], [4.14, 7.17, 11.95], [0.61, 10.12, 11.95], [1.78, 10.26, 14.99], [2.98, 7.31, 14.97], [0.58, 10.37, 17.91], [4.18, 7.4, 17.93], [3.0, 7.5, 20.88], [1.78, 10.46, 20.88], [7.78, 7.5, 3.03], [6.56, 10.46, 3.03], [8.96, 7.4, 5.98], [5.38, 10.36, 5.98], [6.56, 10.26, 8.93], [7.78, 7.3, 8.93], [8.92, 7.16, 11.96], [5.41, 10.13, 11.96], [6.56, 10.26, 14.99], [7.78, 7.34, 14.99], [5.37, 10.36, 17.93], [8.97, 7.41, 17.93], [7.78, 7.5, 20.88], [6.56, 10.46, 20.88], [-4.19, 8.43, 3.98], [-0.59, 11.39, 3.98], [-1.79, 9.44, 5.03], [-2.99, 6.48, 5.03], [-1.79, 11.28, 6.94], [-2.98, 8.32, 6.95], [-4.19, 6.37, 7.98], [-0.57, 9.34, 7.96], [-4.22, 8.2, 9.95], [-0.61, 11.16, 9.96], [-3.03, 6.23, 10.8], [-2.98, 6.22, 13.11], [-4.1, 8.24, 13.91], [-0.61, 11.2, 14.0], [-0.63, 9.36, 15.86], [-4.19, 6.38, 15.93], [-2.99, 8.32, 16.98], [-1.8, 11.3, 16.98], [-2.99, 6.48, 18.89], [-1.79, 9.45, 18.88], [-0.59, 11.39, 19.92], [-4.19, 8.43, 19.93], [0.59, 2.51, 3.98], [4.19, 5.47, 3.98], [2.99, 3.52, 5.02], [1.79, 0.56, 5.02], [2.99, 5.36, 6.94], [1.79, 2.4, 6.93], [0.59, 0.46, 7.97], [4.18, 3.41, 7.98], [0.6, 2.3, 9.96], [4.17, 5.26, 9.97], [2.98, 3.27, 10.81], [1.78, 0.31, 10.82], [1.76, 0.3, 13.12], [3.02, 3.28, 13.11], [0.6, 2.32, 13.94], [4.18, 5.28, 13.94], [4.21, 3.42, 15.92], [0.57, 0.46, 15.91], [1.8, 2.4, 16.97], [3.0, 5.36, 16.97], [1.78, 0.56, 18.88], [2.99, 3.52, 18.88], [4.19, 5.47, 19.93], [0.59, 2.51, 19.93], [0.59, 8.43, 3.98], [4.19, 11.39, 3.98], [2.99, 9.44, 5.02], [1.79, 6.48, 5.02], [2.99, 11.28, 6.93], [1.79, 8.32, 6.94], [0.58, 6.37, 7.98], [4.19, 9.33, 7.97], [0.63, 8.22, 9.94], [4.17, 11.19, 9.96], [3.0, 9.19, 10.81], [1.79, 6.23, 10.81], [1.75, 6.25, 13.11], [2.99, 9.19, 13.11], [0.51, 8.26, 13.92], [4.18, 11.19, 13.95], [4.19, 9.33, 15.93], [0.58, 6.38, 15.93], [1.78, 8.32, 16.97], [2.99, 11.29, 16.97], [1.79, 6.49, 18.88], [2.98, 9.44, 18.88], [4.19, 11.39, 19.93], [0.58, 8.43, 19.92], [5.37, 8.43, 3.98], [8.97, 11.39, 3.98], [7.77, 9.44, 5.03], [6.57, 6.48, 5.03], [7.77, 11.29, 6.94], [6.57, 8.32, 6.94], [5.38, 6.35, 7.99], [8.96, 9.33, 7.98], [5.38, 8.24, 9.96], [8.94, 11.21, 9.97], [7.78, 9.19, 10.8], [6.54, 6.27, 10.81], [6.61, 6.19, 13.11], [7.78, 9.2, 13.1], [5.39, 8.22, 13.94], [8.95, 11.2, 13.94], [8.98, 9.35, 15.94], [5.38, 6.36, 15.92], [6.56, 8.33, 16.98], [7.77, 11.27, 16.99], [6.57, 6.48, 18.89], [7.77, 9.44, 18.89], [8.97, 11.39, 19.93], [5.37, 8.43, 19.93], [-1.78, 9.26, 10.96]], "top_of_the_easiest_route_A": [[-4.14, 10.6, 0.0], [-0.64, 7.63, 0.0], [0.64, 4.67, 0.0], [4.14, 1.71, 0.0], [0.64, 10.6, 0.0], [4.14, 7.63, 0.0], [5.42, 10.6, 0.0], [8.92, 7.63, 0.0], [-1.78, 11.53, 1.15], [-3.0, 8.57, 1.15], [-0.6, 9.53, 1.99], [-4.18, 6.57, 1.99], [-0.6, 9.53, 21.92], [-4.18, 6.57, 21.92], [-3.0, 8.57, 22.76], [-1.78, 11.53, 22.76], [3.0, 5.61, 1.15], [1.78, 2.65, 1.15], [4.18, 3.61, 1.99], [0.6, 0.65, 1.99], [4.18, 3.61, 21.92], [0.6, 0.65, 21.92], [1.78, 2.65, 22.76], [3.0, 5.61, 22.76], [3.0, 11.53, 1.15], [1.78, 8.57, 1.15], [4.18, 9.53, 1.99], [0.6, 6.57, 1.99], [4.18, 9.53, 21.92], [0.6, 6.57, 21.92], [1.78, 8.57, 22.76], [3.0, 11.53, 22.76], [7.78, 11.53, 1.15], [6.56, 8.57, 1.15], [8.95, 9.53, 1.99], [5.38, 6.57, 1.99], [8.95, 9.53, 21.92], [5.38, 6.57, 21.92], [6.56, 8.57, 22.76], [7.78, 11.53, 22.76], [-1.78, 7.5, 3.03], [-3.0, 10.46, 3.03], [-0.59, 7.4, 5.98], [-4.18, 10.36, 5.98], [-2.97, 10.24, 8.98], [-1.78, 7.35, 8.98], [-0.64, 7.19, 11.91], [-4.06, 10.16, 11.9], [-3.05, 10.25, 14.97], [-1.76, 7.29, 14.98], [-4.18, 10.37, 17.94], [-0.6, 7.4, 17.91], [-1.78, 7.5, 20.88], [-3.0, 10.46, 20.88], [3.0, 1.58, 3.03], [1.78, 4.54, 3.03], [4.19, 1.48, 5.98], [0.6, 4.44, 5.98], [1.8, 4.33, 8.95], [3.0, 1.39, 8.93], [4.11, 1.24, 11.96], [0.61, 4.22, 11.94], [1.82, 4.33, 14.94], [2.95, 1.33, 15.04], [0.59, 4.44, 17.93], [4.17, 1.46, 17.93], [3.0, 1.57, 20.88], [1.77, 4.54, 20.88], [3.0, 7.5, 3.03], [1.78, 10.46, 3.03], [4.19, 7.4, 5.98], [0.6, 10.37, 5.98], [1.78, 10.28, 8.93], [3.01, 7.3, 8.93], [4.16, 7.2, 11.94], [0.6, 10.11, 11.94], [1.77, 10.26, 14.99], [3.0, 7.33, 14.98], [0.59, 10.36, 17.93], [4.18, 7.39, 17.93], [3.0, 7.5, 20.88], [1.78, 10.45, 20.89], [7.78, 7.5, 3.03], [6.56, 10.46, 3.03], [8.96, 7.4, 5.98], [5.38, 10.37, 5.98], [6.56, 10.26, 8.92], [7.79, 7.3, 8.92], [8.93, 7.16, 11.95], [5.42, 10.12, 11.96], [6.56, 10.26, 14.99], [7.79, 7.32, 14.98], [5.38, 10.37, 17.92], [8.95, 7.4, 17.94], [7.78, 7.5, 20.88], [6.56, 10.46, 20.88], [-4.18, 8.43, 3.98], [-0.59, 11.39, 3.98], [-1.78, 9.44, 5.03], [-2.98, 6.48, 5.03], [-1.79, 11.27, 6.94], [-2.98, 8.32, 6.95], [-4.18, 6.38, 7.98], [-0.56, 9.34, 7.97], [-4.24, 8.22, 9.96], [-0.57, 11.2, 9.94], [-3.02, 6.22, 10.82], [-3.04, 6.24, 13.12], [-1.81, 9.17, 13.14], [-5.65, 9.07, 13.62], [-0.61, 11.19, 13.95], [-0.6, 9.34, 15.92], [-4.19, 6.39, 15.91], [-3.01, 8.33, 16.93], [-1.81, 11.27, 16.96], [-2.99, 6.49, 18.88], [-1.8, 9.44, 18.88], [-0.59, 11.38, 19.93], [-4.2, 8.43, 19.93], [0.59, 2.51, 3.98], [4.19, 5.47, 3.98], [3.0, 3.52, 5.02], [1.79, 0.56, 5.02], [3.0, 5.36, 6.94], [1.8, 2.41, 6.94], [0.6, 0.46, 7.96], [4.19, 3.42, 7.98], [0.62, 2.3, 9.97], [4.17, 5.24, 9.97], [2.98, 3.28, 10.94], [1.8, 0.32, 10.82], [1.77, 0.29, 13.12], [0.66, 2.32, 13.91], [4.21, 5.41, 13.91], [4.18, 3.36, 16.03], [0.57, 0.44, 15.94], [1.77, 2.41, 16.98], [3.0, 5.35, 16.95], [1.78, 0.55, 18.89], [2.98, 3.52, 18.89], [4.18, 5.47, 19.94], [0.58, 2.51, 19.93], [0.59, 8.43, 3.98], [4.19, 11.39, 3.98], [3.0, 9.44, 5.03], [1.8, 6.48, 5.02], [3.0, 11.29, 6.93], [1.79, 8.32, 6.93], [0.6, 6.36, 7.98], [4.19, 9.34, 7.96], [0.67, 8.21, 9.94], [4.18, 11.2, 9.96], [3.0, 9.2, 10.8], [1.81, 6.22, 10.8], [1.8, 6.2, 13.1], [3.01, 9.21, 13.11], [0.61, 8.22, 13.93], [4.2, 11.22, 13.96], [4.19, 9.34, 15.93], [0.6, 6.35, 15.92], [1.78, 8.32, 16.98], [2.98, 11.26, 17.0], [1.79, 6.48, 18.88], [2.99, 9.44, 18.89], [4.19, 11.39, 19.93], [0.58, 8.43, 19.92], [5.37, 8.43, 3.98], [8.97, 11.39, 3.98], [7.77, 9.44, 5.03], [6.57, 6.48, 5.03], [7.78, 11.29, 6.94], [6.57, 8.32, 6.93], [5.38, 6.36, 7.98], [8.98, 9.33, 7.98], [5.38, 8.26, 9.94], [8.95, 11.2, 9.96], [7.78, 9.2, 10.8], [6.54, 6.3, 10.8], [6.58, 6.25, 13.11], [7.79, 9.2, 13.11], [5.39, 8.24, 13.95], [8.94, 11.2, 13.92], [8.99, 9.33, 15.92], [5.37, 6.37, 15.94], [6.57, 8.33, 16.98], [7.77, 11.28, 16.97], [6.56, 6.48, 18.89], [7.76, 9.44, 18.89], [8.96, 11.39, 19.93], [5.36, 8.43, 19.93], [-1.75, 9.24, 10.88]]}, "run_times": ["search for forms and paths on the learned potential PET-MAD (191 atoms): 1,590 s on 16 vCPUs (Intel Xeon).", "r²SCAN relaxations of forms, paths and saddles in the DFT code, 19 runs (191 atoms): 11 to 94 s each on one H100.", "force constants on the learned potential PET-MAD, from which DFT's optimiser starts, 16 runs (191 atoms): 49 to 353 s each on 8 vCPUs (AMD EPYC, Intel Xeon).", "search for forms and paths on the learned potential PET-MAD, 16 runs (95 to 191 atoms): 2 to 488 s each on 8 vCPUs (AMD EPYC, Intel Xeon).", "r²SCAN single point, with a search for lower electronic states, in the DFT code, 15 runs (191 atoms): 31 to 38 s each on one H100.", "PBEsol stresses of the perfect crystal, for its lattice, in the DFT code (6 atoms): 76 s on 16 vCPUs (AMD EPYC).", "PBEsol single point, with a search for lower electronic states, in the DFT code, 4 runs (191 atoms): 21 to 26 s each on one H100.", "RPBE stresses of the perfect crystal, for its lattice, in the DFT code (6 atoms): 59 s on 16 vCPUs (AMD EPYC).", "RPBE single point, with a search for lower electronic states, in the DFT code, 4 runs (191 atoms): 20 to 29 s each on one H100.", "r²SCAN single point, with a search for lower electronic states, in the DFT code (192 atoms): 27 s on one H200.", "PBEsol single point, with a search for lower electronic states, in the DFT code (192 atoms): 19 s on one H200.", "RPBE single point, with a search for lower electronic states, in the DFT code (192 atoms): 24 s on one H200.", "r²SCAN relaxations of forms, paths and saddles in the DFT code, 12 runs (95 atoms): 205 to 484 s each on 8 vCPUs (AMD EPYC 9755).", "r²SCAN single point, with a search for lower electronic states, in the DFT code, 8 runs (95 to 96 atoms): 278 to 581 s each on 8 vCPUs (AMD EPYC, Intel Xeon).", "PBEsol single point, with a search for lower electronic states, in the DFT code, 4 runs (95 to 96 atoms): 115 to 227 s each on 8 vCPUs (AMD EPYC, AMD EPYC 9755).", "RPBE single point, with a search for lower electronic states, in the DFT code, 4 runs (95 to 96 atoms): 99 to 197 s each on 8 vCPUs (AMD EPYC, AMD EPYC 9755, Intel Xeon 6975P-C)."]}